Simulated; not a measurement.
{"formula": "CsLiLa2Te4", "space_group": "Cmcm", "property": "orbital make-up of the electronic states", "method": {"name": "r²SCAN+rVV10, with Löwdin's projections of the states", "program": "our DFT code", "known_error": "In our tests on 61 crystals, our DFT code and VASP agreed within 0.05 eV on a centre and 1 point on a share nine times in ten, but another choice of orbitals often changes a share by 10 to 60% of itself, and typically moves a centre by 0.1 eV, or by 0.3 for an early metal's d and 0.7 for a metal's p."}, "notes": ["Our DFT code projects the states on free atoms' orbitals, made orthogonal by Löwdin's method, and our own script averages over energy, so counts and shares are approximate.", "A shell's centre is the mean energy of the middle 80% of its filled states, over all its element's atoms, and its marks are the means around their 10% and 90% points. Its count includes its share of the bonds, so a formally empty shell has one too.", "Energies are from the valence-band top, and states are counted down to −12 eV, or −17 for Cs 5p, La 5d, Te 5s and Te 5p. A shell may have gaps between its marks, so its centre is a mean and needn't be a level. Weight in a distant band can pull a mark far out, and the centre too.", "The shares of the highest filled and the lowest empty state are means over any states that are degenerate with them. Those within 0.3 eV can differ, since a flatter band nearby can outweigh that state.", "The rest of the states lies in shells that aren't named, such as most elements' outer s, or in no orbital, as between the atoms. Most metals' empty p shells aren't projected on, so their neighbours' counts and shares take in part of that weight.", "The empty d shell of Cs isn't projected on, so the other atoms' shares take in part of that weight.", "The d shell of La is wide enough to take in part of the neighbours' states, so its weight in the filled states can be too high.", "The f shell of La is empty in the free atom, so its count is mixed in from other states, and its weight in the filled states depends much on the projection.", "r²SCAN puts the empty f levels of La too low, so their share of the lowest empty states can be too high.", "These states are calculated without spin–orbit coupling, which would split Cs 5p and Te 5p.", "The remaining notes are on the crystal's structure and ground state.", "The gap in r²SCAN+rVV10 is typically 20 to 30% too narrow, by our tests.", "With spin–orbit coupling a gap in r²SCAN+rVV10 is usually too narrow, so it needn't be nearer the real one than the gap without."], "structure": {"cell": {"a": 4.695, "b": 15.762, "c": 16.165}, "sites": [["Cs", "4c", 0, 0.1086, 0.25], ["Li", "4c", 0, 0.8341, 0.25], ["La", "8f", 0, 0.3663, 0.0607], ["Te", "4a", 0, 0, 0], ["Te", "4c", 0, 0.4236, 0.25], ["Te", "8f", 0, 0.263, 0.6095]], "relaxed_in": "r²SCAN+rVV10", "starting_structure": "a guess, made by putting other elements into a known structure and scaling its cell"}, "values": {"filled_shells": {"Cs 5p": {"electrons_per_atom": 6.0, "centre_eV": -7.77, "lower_mark_eV": -7.9, "upper_mark_eV": -7.7}, "La 5d": {"electrons_per_atom": 1.8, "centre_eV": null, "lower_mark_eV": null, "upper_mark_eV": -0.8}, "La 4f": {"electrons_per_atom": 0.2, "centre_eV": -0.75, "lower_mark_eV": -2.8, "upper_mark_eV": -0.2}, "Te 5s": {"electrons_per_atom": 1.7, "centre_eV": -9.75, "lower_mark_eV": -10.0, "upper_mark_eV": -9.3}, "Te 5p": {"electrons_per_atom": 4.8, "centre_eV": -1.28, "lower_mark_eV": -2.3, "upper_mark_eV": -0.4}}, "shares_within_0.3_eV_of_the_valence_band_top_percent": {"Te 5p": 89, "La 4f": 5, "La 5d": 3, "the rest": 3}, "shares_within_0.3_eV_of_the_conduction_band_bottom_percent": {"La 5d": 75, "La 4f": 9, "Te 5p": 7, "Te 5s": 1, "the rest": 8}, "shares_of_the_highest_filled_state_percent": {"Te 5p": 91, "La 4f": 5, "La 5d": 1, "the rest": 2}, "shares_of_the_lowest_empty_state_percent": {"La 5d": 79, "Te 5p": 5, "La 4f": 4, "Te 5s": 1, "the rest": 11}}, "ground_state": {"method": "r²SCAN+rVV10", "program": "our DFT code", "energy_above_hull_meV_per_atom": 1, "magnetic_order": "none"}, "notes_on_the_results": {"notes": ["Part of La 5d lies far down, among the s bands, which pull its lower mark down to −8.2 eV, and can pull its centre too, which comes out at −2.08 eV, so neither is given as a value.", "The highest energy at which Cs 5p holds most of the states is −7.66 eV, and the next band begins 4.95 eV above that."]}, "run_times": {"this_property": ["Our DFT code, r²SCAN+rVV10 single point with density of states (16 atoms, 108 k-points, 676-point k-mesh for the density of states): 76 s on 16 vCPUs (AMD EPYC)."]}}